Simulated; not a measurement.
{"property": "nucleation of a metal on a surface: a small cluster, flat against heaped", "metal": "Ru", "atoms": 2, "substrate": "monolayer WS₂", "series": ["Ru clusters on monolayer WS₂, by the number of atoms", "Clusters of 2 atoms on monolayer WS₂, by the metal", "Clusters of 2 Ru atoms, by the substrate"], "slab": "It's one free-standing layer. Its cell has 48 atoms.", "method": "Plane-wave PAW DFT, with a dipole correction, a 2×2 k-mesh and 0.03 eV of Gaussian smearing, from which the energies are extrapolated to none. r²SCAN+rVV10 (cutoff 450 eV) chose the structures. PBEsol (420 eV) and rev-vdW-DF2 (420 eV) relaxed those again wherever they give a value, with no wider search. Each of these has its own lattice constant. HSE06+D3(BJ) (420 eV) gives single points on r²SCAN+rVV10's structures. In the DFT code each final energy had a search for lower electronic states with collinear spins, which doesn't try every magnetic order. There is no spin–orbit, zero-point or thermal term, and no vibrations were calculated. The free atom is in each method's lowest state, which needn't be the real atom's.", "search": "The learned potentials PET-MAD-S v1.6.0 and PET-OMat-S v1.0.0 (with D3) and a third one relaxed 350 random, grown and altered starts, and any that split or came within 4.3 Å of its periodic image was dropped. r²SCAN+rVV10 at 450 eV on a 1×1 k-mesh shifted off Γ began to relax 17 of their low structures, and went on with 5, of which 4 had the full settings. A potential also chose some of the relaxations' steps, but every structure here ends on DFT's own forces (at most 0.06 eV/Å, or 0.08 in the other relaxed methods).", "definitions": "A cluster is heaped if an atom sits on top of others, or stands over 1.2 Å above one and clearly further from the slab, so an upright one counts. Any other is called flat, and can be tilted, puckered or even three-dimensional. Either may be a saddle. One under which a bond of the slab has parted counts apart, as reacted. Reactions, alloying and defects weren't searched for. But for their difference, the energies are of the lower of flat and heaped, and a positive binding is a gain.", "known_errors": "This method missed our own marks against measurements. In r²SCAN+rVV10, dimers' binding on metals had a median error of 47% (0.09 eV; always guessing the measured median gives 34%), too strong in 6 of 14, with the right sign in 10 of 11 changes over 0.1 eV. Lone atoms' binding, nearly all on metals, had a median error of 26% (0.53 eV; always guessing the measured median gives 15%), too strong in 21 of 26, with the right sign in 48 of 62 changes over 0.1 eV. Whether the flat cluster of six is the lower gave the observed wetting in 50 of 59 pairs, and wrongly said 'wets' in 9 and 'does not wet' in 0, while guessing that metals alone are wetted gets 50. No nitride, silica or passivated face was among these. A search of twice the effort from another seed, on 25 random pairs of this sort, ended over 0.1 eV lower for 8 of 129 structures and as much higher for 1 (by at most 1.2 eV, or 11% of that one's binding against free atoms). It found 6 forms that the first hadn't, and missed 3. With a denser mesh (and a metal one layer thicker) or a wider sheet, the binding per atom of 12 clusters of four against free atoms moved by at most 0.09 eV (2%). Heaped less flat moved by at most 0.11 eV (10% of its mean size), but for one case whose new search missed the lowest heap, by 2.0 eV.", "doubts": ["Some of these results are doubtful; see the notes after them."], "energies_eV": {"heaped less flat, for the whole cluster (positive if flat is lower)": {"r²SCAN+rVV10": 0.87, "HSE06+D3(BJ)": 0.94}, "binding per atom, against lone adatoms": {"r²SCAN+rVV10": 0.37, "PBEsol": 0.61, "rev-vdW-DF2": 0.56, "HSE06+D3(BJ)": 0.21}, "binding of the last atom, against a lone adatom": {"r²SCAN+rVV10": 0.73, "PBEsol": 1.22, "rev-vdW-DF2": 1.11, "HSE06+D3(BJ)": 0.42}, "energy per atom over the bulk metal": {"r²SCAN+rVV10": 3.78, "PBEsol": 3.7, "rev-vdW-DF2": 3.73}, "binding per atom, against free atoms": {"r²SCAN+rVV10": 2.89, "PBEsol": 4.07, "rev-vdW-DF2": 3.43, "HSE06+D3(BJ)": 2.66}}, "agreement_on_the_sign": {"heaped less flat, for the whole cluster (positive if flat is lower)": "all 2 methods agree", "binding per atom, against lone adatoms": "all 4 methods agree"}, "changes_of_form": ["In PBEsol the heaped cluster became flat.", "In rev-vdW-DF2 the heaped cluster became flat."], "reacted_over_the_lowest_intact_in_r²SCAN+rVV10_eV": -1.45, "structures_in_r²SCAN+rVV10": {"surface_cell_ang": [[12.68, 0.0], [6.34, 10.98]], "flat": {"shape": "a line", "raised_atoms": 0, "distances_between_neighbours_ang": [2.73], "each_atom's_nearest_in_the_slab_ang": ["S 2.14, S 2.23, S 2.36", "S 2.14, S 2.23, S 2.36"], "heights_over_the_clean_slab's_highest_atom_but_H_ang": [1.21, 1.21], "largest_move_of_a_slab_atom_but_H_ang": 0.19, "bader_charge_e": 0.54, "atoms'_Hirshfeld_moments_muB": [0.8, 0.8], "moment_of_the_cell_muB": 2.0, "highest_filled_and_lowest_empty_level_on_the_mesh_from_the_vacuum_eV": [-4.86, -4.31], "binding_within_the_cluster_lifted_off_and_frozen_eV": 1.81, "binding_of_that_frozen_cluster_to_the_slab_eV": 3.96, "distance_to_its_periodic_image_ang": 9.9, "atoms_from_its_middle_ang": ["Ru 1.37 0.00 0.00", "Ru -1.37 0.00 0.00"], "nearest_slab_atoms_ang": ["S 0.00 1.12 -1.20", "S 1.58 -1.90 -1.14", "S -1.58 -1.90 -1.14", "S 3.18 0.93 -1.19", "S -3.18 0.93 -1.19", "W 1.58 0.01 -2.78", "W -1.58 0.01 -2.78"]}, "heaped": {"shape": "a line", "raised_atoms": 1, "distances_between_neighbours_ang": [2.3], "each_atom's_nearest_in_the_slab_ang": ["S 3.99", "S 2.28, S 2.29, S 2.29"], "heights_over_the_clean_slab's_highest_atom_but_H_ang": [3.62, 1.32], "largest_move_of_a_slab_atom_but_H_ang": 0.08, "bader_charge_e": 0.39, "atoms'_Hirshfeld_moments_muB": [3.7, 1.3], "moment_of_the_cell_muB": 6.0, "highest_filled_and_lowest_empty_level_on_the_mesh_from_the_vacuum_eV": [-4.45, -4.0], "binding_within_the_cluster_lifted_off_and_frozen_eV": 2.78, "binding_of_that_frozen_cluster_to_the_slab_eV": 2.12, "distance_to_its_periodic_image_ang": 12.7, "atoms_from_its_middle_ang": ["Ru 0.05 0.03 1.15", "Ru -0.05 -0.03 -1.15"], "nearest_slab_atoms_ang": ["S 1.59 0.92 -2.42", "S -1.70 0.92 -2.42", "S -0.05 -1.93 -2.42", "W -0.05 -0.03 -4.01"]}, "reacted": {"shape": "a line", "distances_between_neighbours_ang": [2.42], "each_atom's_nearest_in_the_slab_ang": ["S 2.36, W 2.60, W 2.60, S 2.68, S 2.68", "S 2.17, S 2.27, S 2.27"], "heights_over_the_clean_slab's_highest_atom_but_H_ang": [0.3, 1.21], "slab_bonds_parted": {"S–W": 3}, "largest_move_of_a_slab_atom_but_H_ang": 2.59, "bader_charge_e": 0.64, "atoms'_Hirshfeld_moments_muB": [1.4, 0.2], "moment_of_the_cell_muB": 2.0, "highest_filled_and_lowest_empty_level_on_the_mesh_from_the_vacuum_eV": [-5.31, -4.88], "distance_to_its_periodic_image_ang": 10.8, "atoms_from_its_middle_ang": ["Ru -0.97 0.56 -0.45", "Ru 0.97 -0.56 0.45"], "nearest_slab_atoms_ang": ["S -0.48 0.27 1.84", "S 1.11 -2.50 -0.73", "S 2.72 0.29 -0.73", "W -0.51 2.14 -2.47", "W -2.11 -0.63 -2.46", "S -2.06 2.98 -0.83", "S -3.61 0.30 -0.82", "W 0.98 -0.57 -2.27", "S 1.05 3.01 -0.84", "S -2.08 -2.42 -0.84"]}}, "states_in_HSE06+D3(BJ)": {"flat": {"moment_of_the_cell_muB": 2.0, "highest_filled_and_lowest_empty_level_on_the_mesh_from_the_vacuum_eV": [-4.99, -3.93]}, "heaped": {"moment_of_the_cell_muB": 4.0, "highest_filled_and_lowest_empty_level_on_the_mesh_from_the_vacuum_eV": [-4.65, -3.75]}, "clean slab": {"band_edges_from_the_vacuum_on_a_3x3_mesh_through_Gamma_eV": [-6.12, -3.79]}, "D3's_part_of_heaped_less_flat_which_can_jump_with_coordination_eV": 0.47}, "lone_adatom": {"binding_against_the_free_atom_eV": {"r²SCAN+rVV10": 2.52, "PBEsol": 3.46, "rev-vdW-DF2": 2.87, "HSE06+D3(BJ)": 2.45}, "in_r²SCAN+rVV10": {"each_atom's_nearest_in_the_slab_ang": ["S 2.26, S 2.26, S 2.26"], "heights_over_the_clean_slab's_highest_atom_but_H_ang": [1.21], "largest_move_of_a_slab_atom_but_H_ang": 0.14, "bader_charge_e": 0.38, "atoms'_Hirshfeld_moments_muB": [1.4], "moment_of_the_cell_muB": 2.0, "highest_filled_and_lowest_empty_level_on_the_mesh_from_the_vacuum_eV": [-4.84, -4.11]}}, "free_atom's_unpaired_electrons": {"r²SCAN+rVV10": 4.0, "PBEsol": 4.0, "rev-vdW-DF2": 4.0, "HSE06+D3(BJ)": 4.0}, "bulk_metal_cohesive_energy_eV": {"r²SCAN+rVV10": 6.67, "PBEsol": 7.77, "rev-vdW-DF2": 7.16}, "clean_slab_in_r²SCAN+rVV10": {"band_edges_from_the_vacuum_on_a_3x3_mesh_through_Gamma_eV": [-5.95, -3.98]}, "notes_on_the_results": {"doubts": ["With 2 Ru a reacted structure lies lower in r²SCAN+rVV10, so the intact ones that the energies use are only metastable.", "The program questioned the state or energy of the heaped cluster in HSE06+D3(BJ) (unconfirmed_state)."]}, "run_times": ["relaxations with a learned potential, and not DFT, 6 runs (49 to 50 atoms): 1 to 9 s each on one shared H100.", "search for a cluster's structures on the learned potential PET-MAD-S v1.6.0, 2 runs (49 to 50 atoms): 75 to 146 s each on 8 vCPUs (AMD EPYC).", "search for a cluster's structures on the learned potential PET-OMat-S v1.0.0, 2 runs (49 to 50 atoms): 106 to 133 s each on 8 vCPUs (AMD EPYC).", "r²SCAN+rVV10 points of a first look at a cluster, in the DFT code, 12 runs (49 to 50 atoms): 79 to 1,019 s each on 8 vCPUs (AMD EPYC, Intel Xeon).", "r²SCAN+rVV10 points of a first look at a cluster (first steps chosen on PET-MAD-S v1.6.0, corrected to them), in the DFT code, 5 runs (49 to 50 atoms): 85 to 805 s each on 8 vCPUs (AMD EPYC, Intel Xeon).", "r²SCAN+rVV10 points of a first look at a cluster (first steps chosen on PET-OMat-S v1.0.0, corrected to them), in the DFT code, 4 runs (49 to 50 atoms): 85 to 189 s each on 8 vCPUs (AMD EPYC).", "r²SCAN+rVV10 points that relax a cluster (first steps chosen on PET-MAD-S v1.6.0, corrected to them), in the DFT code, 3 runs (49 to 50 atoms): 59 to 1,128 s each on 8 vCPUs (AMD EPYC, Intel Xeon).", "r²SCAN+rVV10 points that relax a cluster (first steps chosen on PET-OMat-S v1.0.0, corrected to them), in the DFT code, 2 runs (50 atoms): 136 to 141 s each on 8 vCPUs (Intel Xeon).", "r²SCAN+rVV10 points that relax a cluster, in the DFT code (50 atoms): 127 s on 8 vCPUs (AMD EPYC).", "r²SCAN+rVV10 points that relax a cluster, with the search for lower states (first steps chosen on PET-MAD-S v1.6.0, corrected to them), in the DFT code, 2 runs (49 to 50 atoms): 258 to 1,109 s each on 16 vCPUs (Intel Xeon).", "r²SCAN+rVV10 points that relax a cluster, with the search for lower states (first steps chosen on PET-OMat-S v1.0.0, corrected to them), in the DFT code, 2 runs (50 atoms): 490 to 4,185 s each on 16 vCPUs (Intel Xeon).", "r²SCAN+rVV10 points that relax a cluster, with the search for lower states, in the DFT code (50 atoms): 1,287 s on 16 vCPUs (Intel Xeon).", "PBEsol points that relax a cluster, with the search for lower states (first steps chosen on PET-MAD-S v1.6.0, corrected to them), in the DFT code, 2 runs (49 to 50 atoms): 106 to 154 s each on 16 vCPUs (Intel Xeon, Intel Xeon 6975P-C).", "rev-vdW-DF2 points that relax a cluster, with the search for lower states (first steps chosen on PET-MAD-S v1.6.0, corrected to them), in the DFT code, 2 runs (49 to 50 atoms): 92 to 423 s each on 16 vCPUs (AMD EPYC, Intel Xeon).", "HSE06+D3(BJ) single point of a cluster on its slab, with the search for lower states, in the DFT code, 2 runs (50 atoms): 1,074 to 3,526 s each on 32 vCPUs (AMD EPYC).", "r²SCAN+rVV10 single points of a cluster lifted off its slab, with the search for lower states, in the DFT code, 2 runs (2 atoms): 66 to 342 s each on 8 vCPUs (AMD EPYC, Intel Xeon).", "PBEsol points that relax a cluster, with the search for lower states, in the DFT code, 2 runs (50 atoms): 408 to 1,582 s each on 16 vCPUs (Intel Xeon).", "rev-vdW-DF2 points that relax a cluster, with the search for lower states, in the DFT code, 2 runs (50 atoms): 120 to 725 s each on 16 vCPUs (AMD EPYC, Intel Xeon 6975P-C).", "r²SCAN+rVV10 scan of a sheet's lattice constant in the DFT code (3 atoms): 13 s on 8 vCPUs (AMD EPYC).", "r²SCAN+rVV10 relaxation of a clean slab (48 atoms): 75 s on 16 vCPUs (AMD EPYC).", "test of whether clusters break a slab's bonds, on the learned potential PET-MAD-S v1.6.0 (52 atoms): 111 s on 4 vCPUs (AMD EPYC).", "test of whether clusters break a slab's bonds, on the learned potential PET-OMat-S v1.0.0 (52 atoms): 135 s on 4 vCPUs (AMD EPYC).", "drawing of a cluster's random starts, 14 runs (49 to 54 atoms): 1 to 3 s each on 4 vCPUs (AMD EPYC, Intel Xeon).", "PBEsol scan of a sheet's lattice constant in the DFT code (3 atoms): 12 s on 8 vCPUs (AMD EPYC).", "PBEsol relaxation of a clean slab, 2 runs (48 atoms): 8 to 68 s each on 16 vCPUs (AMD EPYC).", "rev-vdW-DF2 scan of a sheet's lattice constant in the DFT code (3 atoms): 23 s on 8 vCPUs (AMD EPYC).", "rev-vdW-DF2 relaxation of a clean slab, 2 runs (48 atoms): 11 to 86 s each on 16 vCPUs (AMD EPYC, Intel Xeon).", "HSE06+D3(BJ) single point of a cluster on its slab, with the search for lower states, in the DFT code (49 atoms): 29 s on one H200.", "r²SCAN+rVV10 single point of a clean slab, with the search for lower states, in the DFT code (48 atoms): 66 s on 16 vCPUs (AMD EPYC).", "r²SCAN+rVV10 states of a free atom in the DFT code (1 atoms): 40 s on 8 vCPUs (AMD EPYC).", "r²SCAN+rVV10 relaxation of a bulk metal in the DFT code (2 atoms): 12 s on 8 vCPUs (AMD EPYC).", "r²SCAN+rVV10 single point of a clean slab, for its band edges, in the DFT code (48 atoms): 8 s on one H200.", "PBEsol single point of a clean slab, with the search for lower states, in the DFT code (48 atoms): 32 s on 16 vCPUs (AMD EPYC).", "PBEsol states of a free atom in the DFT code (1 atoms): 14 s on 8 vCPUs (AMD EPYC).", "PBEsol relaxation of a bulk metal in the DFT code (2 atoms): 8 s on 8 vCPUs (AMD EPYC).", "rev-vdW-DF2 single point of a clean slab, with the search for lower states, in the DFT code (48 atoms): 40 s on 16 vCPUs (AMD EPYC).", "rev-vdW-DF2 states of a free atom in the DFT code (1 atoms): 24 s on 8 vCPUs (AMD EPYC).", "rev-vdW-DF2 relaxation of a bulk metal in the DFT code (2 atoms): 9 s on 8 vCPUs (AMD EPYC).", "HSE06+D3(BJ) single point of a clean slab, with the search for lower states, in the DFT code (48 atoms): 23 s on one H200.", "HSE06+D3(BJ) states of a free atom in the DFT code (1 atoms): 29 s on 8 vCPUs (AMD EPYC).", "HSE06+D3(BJ) single point of a clean slab, for its band edges, in the DFT code (48 atoms): 8 s on one H200."]}